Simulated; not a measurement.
{"series": "Diffusion of P in place of Al, with one Al vacancy, along interfaces of Al3Sc (L12)", "what_changes": "the liner or cap", "about": "These values are gathered from the members' own records, and the series may have further members that aren't given here. A pair of members is compared in the methods that have both. The methods disagree on it if two put it in opposite orders, each by more than any stated margin, and it's otherwise too close to tell if one is within that margin. Signs are counted likewise. A percentage is null where the mean size is within the margin. Agreement between methods doesn't show that they're right.", "quantities": [{"quantity": "migration barrier in the easiest direction, in eV", "methods_and_checks": ["r²SCAN forms and saddles in the DFT code, from a learned potential's search, with the other methods as single points on those structures, scaled to their own lattices. They're at 0 K, with one defect in a small periodic cell. Each migration barrier counts from the lowest state in its own cell, so an interface that binds the mover can have a higher one than the crystal and still carry more. A migration barrier leaves out the cost of forming the defect. Antisites weren't sought beside a guest, while one of the host's own defects stands for any small group that was found with that atom less or more. Guests weren't tried inside the liner or cap. This sort missed its lab check, of activation energies along wires' interfaces. Differences between liners or caps were off by 0.39 eV, or 128% of their measured size. Real liners and caps are often amorphous, and ours are crystals."], "members": [{"member": "coincidence interface of Al3Sc(111) with O-terminated α-quartz SiO2(0001)", "r²SCAN": 3.49, "PBEsol": 2.86, "RPBE": 3.21}, {"member": "coincidence interface of Al3Sc(111) with Ta-terminated WC-type TaN(0001)", "r²SCAN": 1.16, "PBEsol": 1.14, "RPBE": 1.02}, {"member": "coincidence interface of Al3Sc(111) with Ti-terminated TiN(111)", "r²SCAN": 1.57, "PBEsol": 1.5, "RPBE": 1.37}], "agreement": {"margin": 0.05, "all methods": {"on_each_member's_sign": {"agree": 3, "disagree": 0}, "on_each_pair's_order": {"agree": 3, "disagree": 0}}, "PBEsol against r²SCAN": {"on_each_member's_sign": {"agree": 3, "disagree": 0}, "on_each_pair's_order": {"agree": 3, "disagree": 0}, "mean_difference": -0.24, "mean_absolute_difference_as_percent_of_the_mean_size": 11.6, "mean_absolute_difference_in_changes_between_members_as_percent_of_their_mean_size": 26.2}, "RPBE against r²SCAN": {"on_each_member's_sign": {"agree": 3, "disagree": 0}, "on_each_pair's_order": {"agree": 3, "disagree": 0}, "mean_difference": -0.207, "mean_absolute_difference_as_percent_of_the_mean_size": 10.0, "mean_absolute_difference_in_changes_between_members_as_percent_of_their_mean_size": 6.0}}}, {"quantity": "segregation energy of the lowest state, in eV (negative where it's bound)", "methods_and_checks": ["r²SCAN forms and saddles in the DFT code, from a learned potential's search, with the other methods as single points on those structures, scaled to their own lattices. They're at 0 K, with one defect in a small periodic cell. Each migration barrier counts from the lowest state in its own cell, so an interface that binds the mover can have a higher one than the crystal and still carry more. A migration barrier leaves out the cost of forming the defect. Antisites weren't sought beside a guest, while one of the host's own defects stands for any small group that was found with that atom less or more. Guests weren't tried inside the liner or cap. This sort missed its lab check, of activation energies along wires' interfaces. Differences between liners or caps were off by 0.39 eV, or 128% of their measured size. Real liners and caps are often amorphous, and ours are crystals. "], "members": [{"member": "coincidence interface of Al3Sc(111) with O-terminated α-quartz SiO2(0001)", "r²SCAN": -3.64, "PBEsol": -3.26, "RPBE": -3.44}, {"member": "coincidence interface of Al3Sc(111) with Ta-terminated WC-type TaN(0001)", "r²SCAN": -0.17, "PBEsol": -0.13, "RPBE": -0.08}, {"member": "coincidence interface of Al3Sc(111) with Ti-terminated TiN(111)", "r²SCAN": -0.6, "PBEsol": -0.54, "RPBE": -0.51}], "agreement": {"margin": 0.05, "all methods": {"on_each_member's_sign": {"agree": 3, "disagree": 0}, "on_each_pair's_order": {"agree": 3, "disagree": 0}}, "PBEsol against r²SCAN": {"on_each_member's_sign": {"agree": 3, "disagree": 0}, "on_each_pair's_order": {"agree": 3, "disagree": 0}, "mean_difference": 0.16, "mean_absolute_difference_as_percent_of_the_mean_size": 10.9, "mean_absolute_difference_in_changes_between_members_as_percent_of_their_mean_size": 9.8}, "RPBE against r²SCAN": {"on_each_member's_sign": {"agree": 3, "disagree": 0}, "on_each_pair's_order": {"agree": 3, "disagree": 0}, "mean_difference": 0.127, "mean_absolute_difference_as_percent_of_the_mean_size": 8.6, "mean_absolute_difference_in_changes_between_members_as_percent_of_their_mean_size": 3.2}}}, {"quantity": "migration barrier in the easiest direction less the perfect crystal's, in eV", "methods_and_checks": ["r²SCAN forms and saddles in the DFT code, from a learned potential's search, with the other methods as single points on those structures, scaled to their own lattices. They're at 0 K, with one defect in a small periodic cell. Each migration barrier counts from the lowest state in its own cell, so an interface that binds the mover can have a higher one than the crystal and still carry more. A migration barrier leaves out the cost of forming the defect. Antisites weren't sought beside a guest, while one of the host's own defects stands for any small group that was found with that atom less or more. Guests weren't tried inside the liner or cap. This sort missed its lab check, of activation energies along wires' interfaces. Differences between liners or caps were off by 0.39 eV, or 128% of their measured size. Real liners and caps are often amorphous, and ours are crystals."], "members": [{"member": "coincidence interface of Al3Sc(111) with O-terminated α-quartz SiO2(0001)", "r²SCAN": 2.2, "PBEsol": 1.72, "RPBE": 2.13}, {"member": "coincidence interface of Al3Sc(111) with Ta-terminated WC-type TaN(0001)", "r²SCAN": -0.13, "PBEsol": 0.0, "RPBE": -0.07}, {"member": "coincidence interface of Al3Sc(111) with Ti-terminated TiN(111)", "r²SCAN": 0.28, "PBEsol": 0.36, "RPBE": 0.29}], "agreement": {"margin": 0.05, "all methods": {"on_each_member's_sign": {"agree": 2, "disagree": 0, "too_close_to_tell": 1}, "on_each_pair's_order": {"agree": 3, "disagree": 0}}, "PBEsol against r²SCAN": {"on_each_member's_sign": {"agree": 2, "disagree": 0, "too_close_to_tell": 1}, "on_each_pair's_order": {"agree": 3, "disagree": 0}, "mean_difference": -0.09, "mean_absolute_difference_as_percent_of_the_mean_size": 26.4, "mean_absolute_difference_in_changes_between_members_as_percent_of_their_mean_size": 26.2}, "RPBE against r²SCAN": {"on_each_member's_sign": {"agree": 3, "disagree": 0}, "on_each_pair's_order": {"agree": 3, "disagree": 0}, "mean_difference": 0.0, "mean_absolute_difference_as_percent_of_the_mean_size": 5.4, "mean_absolute_difference_in_changes_between_members_as_percent_of_their_mean_size": 5.6}}}, {"quantity": "activation energy of that mover's dilute flux in the easiest direction less the perfect crystal's, in eV (with the segregation energy counted)", "methods_and_checks": ["r²SCAN forms and saddles in the DFT code, from a learned potential's search, with the other methods as single points on those structures, scaled to their own lattices. They're at 0 K, with one defect in a small periodic cell. Each migration barrier counts from the lowest state in its own cell, so an interface that binds the mover can have a higher one than the crystal and still carry more. A migration barrier leaves out the cost of forming the defect. Antisites weren't sought beside a guest, while one of the host's own defects stands for any small group that was found with that atom less or more. Guests weren't tried inside the liner or cap. This sort missed its lab check, of activation energies along wires' interfaces. Differences between liners or caps were off by 0.39 eV, or 128% of their measured size. Real liners and caps are often amorphous, and ours are crystals. "], "members": [{"member": "coincidence interface of Al3Sc(111) with O-terminated α-quartz SiO2(0001)", "r²SCAN": -1.44, "PBEsol": -1.54, "RPBE": -1.31}, {"member": "coincidence interface of Al3Sc(111) with Ta-terminated WC-type TaN(0001)", "r²SCAN": -0.3, "PBEsol": -0.13, "RPBE": -0.15}, {"member": "coincidence interface of Al3Sc(111) with Ti-terminated TiN(111)", "r²SCAN": -0.32, "PBEsol": -0.18, "RPBE": -0.22}], "agreement": {"margin": 0.05, "all methods": {"on_each_member's_sign": {"agree": 3, "disagree": 0}, "on_each_pair's_order": {"agree": 2, "disagree": 0, "too_close_to_tell": 1}}, "PBEsol against r²SCAN": {"on_each_member's_sign": {"agree": 3, "disagree": 0}, "on_each_pair's_order": {"agree": 2, "disagree": 0, "too_close_to_tell": 1}, "mean_difference": 0.07, "mean_absolute_difference_as_percent_of_the_mean_size": 19.9, "mean_absolute_difference_in_changes_between_members_as_percent_of_their_mean_size": 23.7}, "RPBE against r²SCAN": {"on_each_member's_sign": {"agree": 3, "disagree": 0}, "on_each_pair's_order": {"agree": 2, "disagree": 0, "too_close_to_tell": 1}, "mean_difference": 0.127, "mean_absolute_difference_as_percent_of_the_mean_size": 18.4, "mean_absolute_difference_in_changes_between_members_as_percent_of_their_mean_size": 4.4}}}]}